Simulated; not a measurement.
{"series": "Reactions with SiH4 in the gas: silylation, by its H–SiH3, at a precursor's N(CH3)2", "what_changes": "the precursor, which may be a fragment of one or the product of its earlier exchanges, and may never have been made", "about": "These values are gathered from the members' own records, and the series may have further members that aren't given here. A pair of members is compared in the methods that have both. The methods disagree on it if two put it in opposite orders, each by more than any stated margin, and it's otherwise too close to tell if one is within that margin. Signs are counted likewise. A percentage is null where the mean size is within the margin. Agreement between methods doesn't show that they're right.", "quantities": [{"quantity": "the reaction's enthalpy at 298 K, in kJ/mol", "methods_and_checks": ["Single points in def2-TZVPD in PySCF, on ωB97X-D3(BJ) structures (or in a few cases ωB97X-V's) that the learned potential OrbMol-v2 proposed, with harmonic thermal terms. Each is one reaction of free molecules in the gas, which was listed by rule, and the pair may react faster in another way. Against measurements on small molecules, ωB97M-V missed three of our five marks. Its reaction enthalpies are off by 7 kJ/mol on average (8%) in 27 cases with no transition metal, which passed, and by 20 (24%) in 14 with one, which missed. Its 16 rates of abstraction are off threefold on average, which passed. Its 12 other rates are off twentyfold, and their changes between like cases by 106%, which missed. The worst are its only two of transition metals: Ti(NMe2)4 with NH3 is ten million times too slow, for no known reason, and Fe(CO)4 with H2, which changes spin, 20,000 times too fast. Its 20 activation energies are off by 7 kJ/mol (42%), which missed. In that order CCSD(T), which lacks that Ti case, is off by 6%, 16%, elevenfold, eightfold and 21%. Four more cases have no calculated rate. Nearly all the rates are of silanes and germanes, and none is of Mo, W, Ru, Rh or Ir, nor of an exchange between centres, a silylation, an addition to an oxo or a transfer of O."], "members": [{"member": "Al(N(CH3)2)3 + SiH4 → Al(N(CH3)2)2(SiH3) + HN(CH3)2", "ωB97M-V": 80.4, "PW6B95-D3(BJ)": 71.4, "PBE0-D3(BJ)": 60.4, "r²SCAN-D4": 72.9}, {"member": "Hf(N(CH3)2)3Cp + SiH4 → Hf(N(CH3)2)2(SiH3)Cp + HN(CH3)2 (Cp is cyclopentadienyl, C5H5)", "ωB97M-V": 75.7, "PW6B95-D3(BJ)": 67.7, "PBE0-D3(BJ)": 60.5, "r²SCAN-D4": 73.9}, {"member": "Hf(N(CH3)2)4 + SiH4 → Hf(N(CH3)2)3(SiH3) + HN(CH3)2", "ωB97M-V": 85.2, "PW6B95-D3(BJ)": 76.5, "PBE0-D3(BJ)": 71.5, "r²SCAN-D4": 81.1}, {"member": "Mo((CH3)3CN)2(N(CH3)2)2 + SiH4 → Mo((CH3)3CN)2(N(CH3)2)(SiH3) + HN(CH3)2", "ωB97M-V": 23.0, "PW6B95-D3(BJ)": 23.9, "PBE0-D3(BJ)": 21.5, "r²SCAN-D4": 35.7}, {"member": "Mo(N(CH3)2)4 + SiH4 → Mo(N(CH3)2)3(SiH3) + HN(CH3)2 (Mo(N(CH3)2)3(SiH3) as a triplet)", "note": "Its own record has doubts.", "ωB97M-V": 57.5, "PW6B95-D3(BJ)": 55.6, "PBE0-D3(BJ)": 42.0, "r²SCAN-D4": 45.1}, {"member": "Nb((CH3)3CN)(N(CH3)2)3 + SiH4 → Nb((CH3)3CN)(N(CH3)2)2(SiH3) + HN(CH3)2", "ωB97M-V": 71.6, "PW6B95-D3(BJ)": 68.8, "PBE0-D3(BJ)": 60.4, "r²SCAN-D4": 72.9}, {"member": "Nb(N(CH3)2)5 + SiH4 → Nb(N(CH3)2)4(SiH3) + HN(CH3)2", "ωB97M-V": 51.9, "PW6B95-D3(BJ)": 49.8, "PBE0-D3(BJ)": 38.5, "r²SCAN-D4": 55.6}, {"member": "Sb(N(CH3)2)3 + SiH4 → Sb(N(CH3)2)2(SiH3) + HN(CH3)2", "ωB97M-V": 5.3, "PW6B95-D3(BJ)": -0.5, "PBE0-D3(BJ)": -7.7, "r²SCAN-D4": 3.8}, {"member": "Si(CH3)3(N(CH3)2) + SiH4 → CH3Si(CH3)2SiH3 + HN(CH3)2", "ωB97M-V": 69.8, "PW6B95-D3(BJ)": 58.5, "PBE0-D3(BJ)": 49.7, "r²SCAN-D4": 59.2}, {"member": "SiH(N(CH3)2)3 + SiH4 → CH3N(CH3)SiH(SiH3)N(CH3)CH3 + HN(CH3)2", "ωB97M-V": 89.5, "PW6B95-D3(BJ)": 76.7, "PBE0-D3(BJ)": 68.7, "r²SCAN-D4": 78.1}, {"member": "SiH3N(CH3)2 + SiH4 → Si2H6 + HN(CH3)2", "ωB97M-V": 53.2, "PW6B95-D3(BJ)": 44.8, "PBE0-D3(BJ)": 35.8, "r²SCAN-D4": 43.2}, {"member": "Sn(N(CH3)2)4 + SiH4 → Sn(N(CH3)2)3(SiH3) + HN(CH3)2", "ωB97M-V": -16.3, "PW6B95-D3(BJ)": -24.1, "PBE0-D3(BJ)": -31.6, "r²SCAN-D4": -23.8}, {"member": "Ta((CH3)3CN)(N(CH3)2)3 + SiH4 → Ta((CH3)3CN)(N(CH3)2)2(SiH3) + HN(CH3)2", "ωB97M-V": 80.6, "PW6B95-D3(BJ)": 76.6, "PBE0-D3(BJ)": 67.2, "r²SCAN-D4": 78.3}, {"member": "Ta(N(CH3)2)5 + SiH4 → Ta(N(CH3)2)4(SiH3) + HN(CH3)2", "ωB97M-V": 66.7, "PW6B95-D3(BJ)": 61.8, "PBE0-D3(BJ)": 50.6, "r²SCAN-D4": 65.1}, {"member": "Ti(N(CH3)2)2Cl2 + SiH4 → Ti(N(CH3)2)(SiH3)Cl2 + HN(CH3)2", "ωB97M-V": 110.3, "PW6B95-D3(BJ)": 111.0, "PBE0-D3(BJ)": 106.6, "r²SCAN-D4": 122.5}, {"member": "Ti(N(CH3)2)3Cp + SiH4 → Ti(N(CH3)2)2(SiH3)Cp + HN(CH3)2 (Cp is cyclopentadienyl, C5H5)", "ωB97M-V": 53.4, "PW6B95-D3(BJ)": 50.4, "PBE0-D3(BJ)": 45.2, "r²SCAN-D4": 64.1}, {"member": "Ti(N(CH3)2)4 + SiH4 → Ti(N(CH3)2)3(SiH3) + HN(CH3)2", "ωB97M-V": 79.3, "PW6B95-D3(BJ)": 72.4, "PBE0-D3(BJ)": 70.2, "r²SCAN-D4": 82.6}, {"member": "V(N(CH3)2)4 + SiH4 → V(N(CH3)2)3(SiH3) + HN(CH3)2", "ωB97M-V": 80.3, "PW6B95-D3(BJ)": 77.0, "PBE0-D3(BJ)": 71.4, "r²SCAN-D4": 84.0}, {"member": "W((CH3)3CN)2(N(CH3)2)2 + SiH4 → W((CH3)3CN)2(N(CH3)2)(SiH3) + HN(CH3)2", "note": "Its own record has doubts.", "ωB97M-V": 40.7, "PW6B95-D3(BJ)": 39.5, "PBE0-D3(BJ)": 35.2, "r²SCAN-D4": 46.6}, {"member": "Zr(N(CH3)2)4 + SiH4 → Zr(N(CH3)2)3(SiH3) + HN(CH3)2", "ωB97M-V": 81.2, "PW6B95-D3(BJ)": 73.3, "PBE0-D3(BJ)": 68.8, "r²SCAN-D4": 78.8}], "agreement": {"margin": 4.0, "all methods": {"on_each_member's_sign": {"agree": 19, "disagree": 1}, "on_each_pair's_order": {"agree": 151, "disagree": 6, "too_close_to_tell": 33}}, "PW6B95-D3(BJ) against ωB97M-V": {"on_each_member's_sign": {"agree": 19, "disagree": 0, "too_close_to_tell": 1}, "on_each_pair's_order": {"agree": 162, "disagree": 0, "too_close_to_tell": 28}, "mean_difference": -5.41, "mean_absolute_difference_as_percent_of_the_mean_size": 8.8, "mean_absolute_difference_in_changes_between_members_as_percent_of_their_mean_size": 13.8}, "PBE0-D3(BJ) against ωB97M-V": {"on_each_member's_sign": {"agree": 19, "disagree": 1}, "on_each_pair's_order": {"agree": 159, "disagree": 0, "too_close_to_tell": 31}, "mean_difference": -12.7, "mean_absolute_difference_as_percent_of_the_mean_size": 20.0, "mean_absolute_difference_in_changes_between_members_as_percent_of_their_mean_size": 18.8}, "r²SCAN-D4 against ωB97M-V": {"on_each_member's_sign": {"agree": 19, "disagree": 0, "too_close_to_tell": 1}, "on_each_pair's_order": {"agree": 154, "disagree": 5, "too_close_to_tell": 31}, "mean_difference": -0.98, "mean_absolute_difference_as_percent_of_the_mean_size": 10.0, "mean_absolute_difference_in_changes_between_members_as_percent_of_their_mean_size": 27.5}}}, {"quantity": "the enthalpy of the fastest path's highest saddle over the free reactants at 298 K, in kJ/mol", "methods_and_checks": ["Single points in def2-TZVPD in PySCF, on ωB97X-D3(BJ) structures (or in a few cases ωB97X-V's) that the learned potential OrbMol-v2 proposed, with harmonic thermal terms. Each is one reaction of free molecules in the gas, which was listed by rule, and the pair may react faster in another way. Against measurements on small molecules, ωB97M-V missed three of our five marks. Its reaction enthalpies are off by 7 kJ/mol on average (8%) in 27 cases with no transition metal, which passed, and by 20 (24%) in 14 with one, which missed. Its 16 rates of abstraction are off threefold on average, which passed. Its 12 other rates are off twentyfold, and their changes between like cases by 106%, which missed. The worst are its only two of transition metals: Ti(NMe2)4 with NH3 is ten million times too slow, for no known reason, and Fe(CO)4 with H2, which changes spin, 20,000 times too fast. Its 20 activation energies are off by 7 kJ/mol (42%), which missed. In that order CCSD(T), which lacks that Ti case, is off by 6%, 16%, elevenfold, eightfold and 21%. Four more cases have no calculated rate. Nearly all the rates are of silanes and germanes, and none is of Mo, W, Ru, Rh or Ir, nor of an exchange between centres, a silylation, an addition to an oxo or a transfer of O."], "members": [{"member": "Al(N(CH3)2)3 + SiH4 → Al(N(CH3)2)2(SiH3) + HN(CH3)2", "ωB97M-V": 109.6, "PW6B95-D3(BJ)": 99.5, "PBE0-D3(BJ)": 80.3, "r²SCAN-D4": 81.8}, {"member": "Hf(N(CH3)2)3Cp + SiH4 → Hf(N(CH3)2)2(SiH3)Cp + HN(CH3)2 (Cp is cyclopentadienyl, C5H5)", "ωB97M-V": 116.0, "PW6B95-D3(BJ)": 109.5, "PBE0-D3(BJ)": 99.1, "r²SCAN-D4": 111.6}, {"member": "Hf(N(CH3)2)4 + SiH4 → Hf(N(CH3)2)3(SiH3) + HN(CH3)2", "ωB97M-V": 110.2, "PW6B95-D3(BJ)": 101.1, "PBE0-D3(BJ)": 87.4, "r²SCAN-D4": 89.3}, {"member": "Mo((CH3)3CN)2(N(CH3)2)2 + SiH4 → Mo((CH3)3CN)2(N(CH3)2)(SiH3) + HN(CH3)2", "ωB97M-V": 124.5, "PW6B95-D3(BJ)": 120.8, "PBE0-D3(BJ)": 107.2, "r²SCAN-D4": 117.1}, {"member": "Mo(N(CH3)2)4 + SiH4 → Mo(N(CH3)2)3(SiH3) + HN(CH3)2 (Mo(N(CH3)2)3(SiH3) as a triplet)", "note": "Its own record has doubts.", "ωB97M-V": 117.7, "PW6B95-D3(BJ)": 108.2, "PBE0-D3(BJ)": 99.3, "r²SCAN-D4": 101.3}, {"member": "Nb((CH3)3CN)(N(CH3)2)3 + SiH4 → Nb((CH3)3CN)(N(CH3)2)2(SiH3) + HN(CH3)2", "ωB97M-V": 116.7, "PW6B95-D3(BJ)": 114.2, "PBE0-D3(BJ)": 94.2, "r²SCAN-D4": 102.7}, {"member": "Nb(N(CH3)2)5 + SiH4 → Nb(N(CH3)2)4(SiH3) + HN(CH3)2", "ωB97M-V": 128.5, "PW6B95-D3(BJ)": 117.3, "PBE0-D3(BJ)": 108.4, "r²SCAN-D4": 110.7}, {"member": "Sb(N(CH3)2)3 + SiH4 → Sb(N(CH3)2)2(SiH3) + HN(CH3)2", "ωB97M-V": 120.7, "PW6B95-D3(BJ)": 113.5, "PBE0-D3(BJ)": 96.7, "r²SCAN-D4": 101.5}, {"member": "Sc(N(CH3)2)3 + SiH4 → Sc(N(CH3)2)2(SiH3) + HN(CH3)2", "note": "Its own record has doubts.", "ωB97M-V": 51.1, "PW6B95-D3(BJ)": 41.6, "PBE0-D3(BJ)": 26.1, "r²SCAN-D4": 24.1}, {"member": "Si(CH3)3(N(CH3)2) + SiH4 → CH3Si(CH3)2SiH3 + HN(CH3)2", "ωB97M-V": 188.4, "PW6B95-D3(BJ)": 181.0, "PBE0-D3(BJ)": 168.2, "r²SCAN-D4": 180.6}, {"member": "SiH(N(CH3)2)3 + SiH4 → CH3N(CH3)SiH(SiH3)N(CH3)CH3 + HN(CH3)2", "ωB97M-V": 181.4, "PW6B95-D3(BJ)": 172.5, "PBE0-D3(BJ)": 162.7, "r²SCAN-D4": 174.0}, {"member": "SiH3N(CH3)2 + SiH4 → Si2H6 + HN(CH3)2", "ωB97M-V": 173.9, "PW6B95-D3(BJ)": 170.2, "PBE0-D3(BJ)": 150.8, "r²SCAN-D4": 159.4}, {"member": "Sn(N(CH3)2)4 + SiH4 → Sn(N(CH3)2)3(SiH3) + HN(CH3)2", "ωB97M-V": 112.3, "PW6B95-D3(BJ)": 106.0, "PBE0-D3(BJ)": 89.5, "r²SCAN-D4": 96.3}, {"member": "Ta((CH3)3CN)(N(CH3)2)3 + SiH4 → Ta((CH3)3CN)(N(CH3)2)2(SiH3) + HN(CH3)2", "ωB97M-V": 123.5, "PW6B95-D3(BJ)": 119.6, "PBE0-D3(BJ)": 100.1, "r²SCAN-D4": 107.4}, {"member": "Ta(N(CH3)2)5 + SiH4 → Ta(N(CH3)2)4(SiH3) + HN(CH3)2", "ωB97M-V": 125.3, "PW6B95-D3(BJ)": 113.8, "PBE0-D3(BJ)": 105.0, "r²SCAN-D4": 107.6}, {"member": "Ti(N(CH3)2)2Cl2 + SiH4 → Ti(N(CH3)2)(SiH3)Cl2 + HN(CH3)2", "ωB97M-V": 149.9, "PW6B95-D3(BJ)": 137.6, "PBE0-D3(BJ)": 123.3, "r²SCAN-D4": 129.1}, {"member": "Ti(N(CH3)2)3Cp + SiH4 → Ti(N(CH3)2)2(SiH3)Cp + HN(CH3)2 (Cp is cyclopentadienyl, C5H5)", "ωB97M-V": 123.1, "PW6B95-D3(BJ)": 114.7, "PBE0-D3(BJ)": 105.5, "r²SCAN-D4": 114.9}, {"member": "Ti(N(CH3)2)4 + SiH4 → Ti(N(CH3)2)3(SiH3) + HN(CH3)2", "ωB97M-V": 122.9, "PW6B95-D3(BJ)": 114.1, "PBE0-D3(BJ)": 105.1, "r²SCAN-D4": 115.6}, {"member": "V(N(CH3)2)4 + SiH4 → V(N(CH3)2)3(SiH3) + HN(CH3)2", "ωB97M-V": 135.5, "PW6B95-D3(BJ)": 133.1, "PBE0-D3(BJ)": 115.4, "r²SCAN-D4": 123.8}, {"member": "W((CH3)3CN)2(N(CH3)2)2 + SiH4 → W((CH3)3CN)2(N(CH3)2)(SiH3) + HN(CH3)2", "note": "Its own record has doubts.", "ωB97M-V": 136.3, "PBE0-D3(BJ)": 116.3, "r²SCAN-D4": 123.7}, {"member": "Zr(N(CH3)2)4 + SiH4 → Zr(N(CH3)2)3(SiH3) + HN(CH3)2", "ωB97M-V": 108.4, "PW6B95-D3(BJ)": 99.3, "PBE0-D3(BJ)": 85.4, "r²SCAN-D4": 90.1}], "agreement": {"margin": 4.0, "all methods": {"on_each_member's_sign": {"agree": 21, "disagree": 0}, "on_each_pair's_order": {"agree": 163, "disagree": 9, "too_close_to_tell": 38}}, "PBE0-D3(BJ) against ωB97M-V": {"on_each_member's_sign": {"agree": 21, "disagree": 0}, "on_each_pair's_order": {"agree": 176, "disagree": 0, "too_close_to_tell": 34}, "mean_difference": -21.4, "mean_absolute_difference_as_percent_of_the_mean_size": 16.8, "mean_absolute_difference_in_changes_between_members_as_percent_of_their_mean_size": 12.4}, "r²SCAN-D4 against ωB97M-V": {"on_each_member's_sign": {"agree": 21, "disagree": 0}, "on_each_pair's_order": {"agree": 172, "disagree": 4, "too_close_to_tell": 34}, "mean_difference": -14.9, "mean_absolute_difference_as_percent_of_the_mean_size": 11.7, "mean_absolute_difference_in_changes_between_members_as_percent_of_their_mean_size": 24.8}, "PW6B95-D3(BJ) against ωB97M-V": {"on_each_member's_sign": {"agree": 20, "disagree": 0}, "on_each_pair's_order": {"agree": 150, "disagree": 0, "too_close_to_tell": 40}, "mean_difference": -7.6, "mean_absolute_difference_as_percent_of_the_mean_size": 6.0, "mean_absolute_difference_in_changes_between_members_as_percent_of_their_mean_size": 11.4}}}]}